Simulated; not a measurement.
{"formula": "Ba2Cm(BO3)2Cl", "space_group": "P2_1/m", "property": "magnetic ground state among collinear orders", "method": {"name": "r²SCAN", "program": "dft", "known_error": "On compounds of Ce, Yb and the actinides in our tests, it told rightly whether a magnet has a net moment or is an antiferromagnet in 29 of 41, and gave moments to 30 of 43 that have no magnetic order."}, "notes": ["The moments are spins alone, and a site's is that within a sphere whose radius is about 0.4 of its atom's shortest bond.", "The values with spin–orbit coupling rest on a further run, with no atom moved and the spins started along c. All the others leave it out.", "Nearly all the compounds of Cm from which the hull is built are copies of like elements' compounds, so a missing competing phase is likelier than usual.", "The gap in r²SCAN is typically 20 to 30% too narrow, by our tests.", "With spin–orbit coupling a gap in r²SCAN is usually too narrow, so it needn't be nearer the real one than the gap without."], "caution": "Some of these results are doubtful; see the notes after them.", "values": {"magnetic_order": "antiferromagnetic", "kind_of_order_is_decided_in_this_method": true, "net_moment_μB_per_formula_unit": 0.0, "site_moments_μB": {"Cm": [6.39, -6.39]}, "with_spin_orbit": {"sizes_of_spin_moments_μB": {"Cm": 6.21}}, "without_it_on_the_same_k_points": {"sizes_of_spin_moments_μB": {"Cm": 6.39}}, "list_of_orders": [{"order": "the ground state's order (spins opposed in all of the Cm–Cm pairs at 3.84 Å, all at 5.81 Å, none at 6.53 Å and all at 10.17 Å)", "energy_meV_per_magnetic_atom": -6.1}, {"order": "spins opposed in all of the Cm–Cm pairs at 3.84 Å, all at 5.81 Å, none at 6.53 Å and none at 10.17 Å", "energy_meV_per_magnetic_atom": -6.1}, {"order": "spins opposed in all of the Cm–Cm pairs at 3.84 Å, none at 5.81 Å, all at 6.53 Å and all at 10.17 Å", "energy_meV_per_magnetic_atom": -5.7}, {"order": "spins opposed in all of the Cm–Cm pairs at 3.84 Å, none at 5.81 Å, all at 6.53 Å and none at 10.17 Å", "energy_meV_per_magnetic_atom": -5.7}, {"order": "parallel spins", "energy_meV_per_magnetic_atom": 0}]}, "structure": {"cell": {"a": 6.533, "b": 5.361, "c": 11.484, "beta": 95.65}, "sites": [["Ba", "2e", 0.0958, 0.25, 0.2118], ["Ba", "2e", 0.3396, 0.25, 0.5718], ["Cm", "2e", 0.3455, 0.25, 0.9093], ["B", "2e", 0.6263, 0.25, 0.2814], ["B", "2e", 0.7898, 0.25, 0.9215], ["O", "2e", 0.4741, 0.25, 0.3556], ["O", "2e", 0.9876, 0.25, 0.8968], ["O", "4f", 0.2868, 0.5304, 0.7538], ["O", "4f", 0.3199, 0.5305, 0.0694], ["Cl", "2e", 0.8484, 0.25, 0.5829]], "relaxed_in": "r²SCAN", "starting_structure": "a guess, made by putting other elements into another crystal's structure, with its cell estimated from like compounds, by learned potentials and a fit to DFT's volumes"}, "ground_state": {"method": "r²SCAN", "program": "dft", "energy_above_hull_meV_per_atom": 0}, "notes_on_the_results": {"notes": ["By their coarse meshes of k-points, the list's energies can be several meV off.", "Spins are opposed in all of the Cm–Cm pairs at 3.84 Å and in none at 5.36 Å. The spins form alternating (010) layers, 2.7 Å apart.", "This is the lowest state found from ten collinear starts. The list's distances and energies, per Cm, are from rougher runs with fewer k-points, on the structure relaxed from parallel spins. With the full k-points, and relaxed only where that promised a gain, this state lies 6.1 meV per Cm below parallel spins. Relaxing this order promised next to no gain, so its structure is the one to which the parallel start relaxed. The list leaves out further states, from −3.7 up."]}}